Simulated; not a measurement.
{"property": "how strain changes a point defect's energies", "host": "silicon", "formula": "Si", "defect": "Al on a site of Si paired with Au on a site of Si", "symbol": "Al_Si–Au_Si", "method": "Plane-wave PAW DFT, in a supercell of 256 sites with one k-point away from Γ, Gaussian smearing of 0.01 eV and no symmetry, at 0 K and without vibrations, dispersion or spin–orbit coupling. Each charge starts from its own lowest site, structure and spin, which a search of many sites, rebonded shapes and random moves had found in r²SCAN and HSE06, without strain and with an older build. Other low shapes or spins were tried again here, and any that came lower was taken. HSE06 relaxed the atoms to 0.005 eV/Å without strain, and to 0.01 at each strain of the series. DD-r²SCAN and r²SCAN each moved the atoms again, without strain. Each method has its own lattice and elastic constants, and its cutoff's middle is 390 eV in HSE06, 450 eV in DD-r²SCAN and 450 eV in r²SCAN. DD-r²SCAN is a dielectric-dependent global hybrid on r²SCAN, whose 8.5% of exact exchange is the inverse of r²SCAN's optical permittivity. G₀W₀ gives only the slope of the host's gap, on r²SCAN's orbitals and lattice and among 6×6×6 k-points, and warned that its gap or screening isn't converged. Each relaxed cell was searched for lower electronic states, with an open shell's net spin held. A strained one starts from the unstrained structure and magnetic order, so another form may come lower under strain. Dipoles come from the stress less the perfect supercell's, averaged over the defect's own symmetry. Charged formation energies have Kumagai and Oba's correction, with r²SCAN's static permittivity and its slope in the strain. Their dipoles take the band edge's own slope, in place of the program's estimated offset.", "known_error": "Against measurements, and as a share of their mean size, HSE06 missed the volumes of 12 dopants in Si, Ge, GaAs and diamond by 20% on average, the pressure shifts of 16 levels in Si, Ge, GaAs and InP by 19%, and the traceless dipoles of 6 defects in Si and diamond by 26%, with every clear sign right. Most of those levels' shifts are largely the band's own. No other host was checked, and so no oxide or nitride.", "definitions": "Strain and stress are positive in tension. The conventional cell's a lies along x and its b in the plane of x and y, and tensors are listed as xx, yy, zz, yz, xz and xy. The elastic dipole is minus the formation energy's slope in the strain, with the atoms' chemical potentials fixed. The relaxation volume is that energy's slope in the pressure, where 1 Å³ is 6.24 meV/GPa. It's the crystal's change of volume at a fixed number of sites. An atom's listed neighbours are only its nearest, and may leave out bonds that are over about a tenth longer. A charged defect's values depend on where its electrons go, and have the Fermi level tied to the valence band's top unless they name the conduction band. Where a strain splits either edge, dipoles and slopes take its mean, while the series takes the highest valence state and the lowest conduction one. Under biaxial strain the crystal is a film on the named plane with a free face, and under uniaxial stress a bar along the named direction with free sides, both by linear elasticity. Slopes are for the printed orientation under each equivalent plane or direction. The series takes at each sign the one that lowers the energy most, as if the defect could turn. Each charge is oriented and turned by itself, so the difference of two charges' printed slopes needn't be a level's.", "notes": ["At the charge 0: Another spin lay close in the search, so the spin is uncertain.", "By the search it can also take the charge -2, at which it wasn't strained."], "host_crystal": {"space_group": "Fd-3m", "a_b_c_Å": {"HSE06": [5.439, 5.439, 5.439], "DD-r²SCAN": [5.438, 5.438, 5.438], "r²SCAN": [5.444, 5.444, 5.444]}, "volume_per_atom_Å3": {"HSE06": 20.11, "DD-r²SCAN": 20.1, "r²SCAN": 20.17}, "bulk_modulus_GPa": {"HSE06": 98, "DD-r²SCAN": 99, "r²SCAN": 97}, "elastic_constants_in_HSE06_GPa": {"C11": 169, "C12": 63, "C44": 81}, "band_gap_eV": {"HSE06": 1.14, "DD-r²SCAN": 1.13, "r²SCAN": 0.77}, "gap_under_pressure_meV_per_GPa": {"HSE06": -17.8, "DD-r²SCAN": -17.0, "r²SCAN": -17.7, "G₀W₀": -15.4}, "dipole_to_add_per_unit_charge_for_the_conduction_band_in_HSE06_eV": [-1.7, -1.7, -1.7, 0.0, 0.0, 0.0]}, "states": [{"charge": 1, "net_spin_μB": 1, "structure_in_HSE06": {"point_group_within_0.04_Å": "m", "in_words": "One Al has 3 Si at 2.43 to 2.44 Å and 1 Au at 2.56 Å, and lies on a site of Si, which in the perfect crystal has 4 neighbours at a mean 2.35 Å. One Au has 3 Si at 2.42 to 2.46 Å and 1 Al at 2.56 Å, and lies 0.21 Å from a site of Si, which in the perfect crystal has 4 neighbours at a mean 2.35 Å. The largest moments, in μB, are 0.16 on Au, 0.14 on Si and 0.13 on Si.", "nearest_atoms_Å": ["Au 0.72 -0.78 0.72", "Al -0.72 0.78 -0.72", "Si -0.85 -1.97 2.12", "Si 2.12 -1.97 -0.85", "Si -2.10 2.14 0.74", "Si 0.74 2.14 -2.11", "Si -2.10 -0.69 -2.10", "Si 2.04 0.82 2.04"]}, "Bader_charges_and_volumes_in_HSE06": "Al +1.86 e and 8.7 Å³; Au -1.16 e and 30.3 Å³", "elastic_dipole_eV": {"HSE06": [5.9, 2.7, 5.9, 0.7, -5.2, 0.7], "DD-r²SCAN": [5.6, 2.5, 5.6, 0.8, -5.2, 0.8], "r²SCAN": [5.5, 2.5, 5.5, 0.8, -5.1, 0.8]}, "relaxation_volume_Å3": {"HSE06": 7.9, "DD-r²SCAN": 7.5, "r²SCAN": 7.4}, "relaxation_volume_with_the_Fermi_level_at_the_conduction_band_Å3": {"HSE06": 5.0, "DD-r²SCAN": 4.8, "r²SCAN": 4.6}, "slopes_of_the_formation_energy": {"meV_per_%_of_biaxial_strain": {"(0 0 1), (1 0 0)": {"HSE06": -42, "DD-r²SCAN": -41, "r²SCAN": -40}, "(0 1 0)": {"HSE06": -97, "DD-r²SCAN": -94, "r²SCAN": -92}}, "meV_per_%_of_strain_under_uniaxial_stress": {"[1 1 0], [0 1 1]": {"HSE06": -27, "DD-r²SCAN": -27, "r²SCAN": -27}, "[1 -1 0], [0 1 -1]": {"HSE06": -12, "DD-r²SCAN": -11, "r²SCAN": -11}, "[1 0 -1]": {"HSE06": -101, "DD-r²SCAN": -100, "r²SCAN": -97}, "[1 0 1]": {"HSE06": 10, "DD-r²SCAN": 11, "r²SCAN": 11}}}}, {"charge": 0, "net_spin_μB": 2, "structure_in_HSE06": {"point_group_within_0.04_Å": "3m", "in_words": "One Al has 3 Si at 2.43 Å and 1 Au at 2.56 Å, and lies on a site of Si, which in the perfect crystal has 4 neighbours at a mean 2.35 Å. One Au has 3 Si at 2.42 Å and 1 Al at 2.56 Å, and lies 0.24 Å from a site of Si, which in the perfect crystal has 4 neighbours at a mean 2.35 Å. The largest moments, in μB, are 0.35 on Au, 0.21 on Si, 0.21 on Si and 0.21 on Si.", "nearest_atoms_Å": ["Au 0.74 -0.74 0.74", "Al -0.74 0.74 -0.74", "Si -0.88 -2.00 2.00", "Si 2.00 0.88 2.00", "Si 2.00 -2.00 -0.88", "Si -2.13 2.13 0.69", "Si -2.13 -0.69 -2.13", "Si 0.69 2.13 -2.13"]}, "Bader_charges_and_volumes_in_HSE06": "Al +1.90 e and 8.4 Å³; Au -1.21 e and 30.3 Å³", "elastic_dipole_eV": {"HSE06": [4.9, 4.9, 4.9, 3.4, -3.4, 3.4], "DD-r²SCAN": [4.7, 4.7, 4.7, 3.4, -3.4, 3.4], "r²SCAN": [4.5, 4.5, 4.5, 3.4, -3.4, 3.4]}, "relaxation_volume_Å3": {"HSE06": 7.9, "DD-r²SCAN": 7.5, "r²SCAN": 7.4}, "slopes_of_the_formation_energy": {"meV_per_%_of_biaxial_strain": {"(0 0 1), (0 1 0), (1 0 0)": {"HSE06": -61, "DD-r²SCAN": -59, "r²SCAN": -57}}, "meV_per_%_of_strain_under_uniaxial_stress": {"[1 1 0], [1 0 -1], [0 1 1]": {"HSE06": -65, "DD-r²SCAN": -64, "r²SCAN": -62}, "[1 -1 0], [1 0 1], [0 1 -1]": {"HSE06": 8, "DD-r²SCAN": 9, "r²SCAN": 9}}}}, {"charge": -1, "net_spin_μB": 1, "structure_in_HSE06": {"point_group_within_0.04_Å": "m", "in_words": "One Au has 3 Si at 2.37 to 2.43 Å and 1 Al at 2.53 Å, and lies 0.31 Å from a site of Si, which in the perfect crystal has 4 neighbours at a mean 2.35 Å. One Al has 3 Si at 2.43 Å and 1 Au at 2.53 Å, and lies on a site of Si, which in the perfect crystal has 4 neighbours at a mean 2.35 Å. The largest moments, in μB, are 0.20 on Si and 0.19 on Au.", "nearest_atoms_Å": ["Au -0.71 0.71 -0.77", "Al 0.71 -0.71 0.77", "Si -2.04 -0.93 -1.84", "Si 0.93 2.04 -1.84", "Si -0.67 -2.13 2.19", "Si 2.13 0.67 2.19", "Si -1.95 1.94 0.91", "Si 2.13 -2.13 -0.60"]}, "Bader_charges_and_volumes_in_HSE06": "Au -1.33 e and 30.2 Å³; Al +1.94 e and 8.1 Å³", "elastic_dipole_eV": {"HSE06": [5.6, 5.6, 1.8, 3.0, -3.0, 7.4], "DD-r²SCAN": [5.5, 5.5, 1.7, 3.1, -3.1, 7.4], "r²SCAN": [5.3, 5.3, 1.6, 3.0, -3.0, 7.2]}, "relaxation_volume_Å3": {"HSE06": 7.1, "DD-r²SCAN": 6.8, "r²SCAN": 6.8}, "relaxation_volume_with_the_Fermi_level_at_the_conduction_band_Å3": {"HSE06": 9.9, "DD-r²SCAN": 9.6, "r²SCAN": 9.6}, "slopes_of_the_formation_energy": {"meV_per_%_of_biaxial_strain": {"(0 0 1)": {"HSE06": -97, "DD-r²SCAN": -97, "r²SCAN": -95}, "(0 1 0), (1 0 0)": {"HSE06": -33, "DD-r²SCAN": -31, "r²SCAN": -31}}, "meV_per_%_of_strain_under_uniaxial_stress": {"[1 1 0]": {"HSE06": -124, "DD-r²SCAN": -124, "r²SCAN": -121}, "[1 -1 0]": {"HSE06": 33, "DD-r²SCAN": 33, "r²SCAN": 33}, "[1 0 -1], [0 1 1]": {"HSE06": -48, "DD-r²SCAN": -47, "r²SCAN": -46}, "[1 0 1], [0 1 -1]": {"HSE06": 17, "DD-r²SCAN": 18, "r²SCAN": 18}}}}], "levels": [{"transition": "(+1/0)", "above_the_valence_band_eV": {"HSE06": 0.16, "DD-r²SCAN": 0.15, "r²SCAN": 0.05}, "growth_of_its_distance_from_the_valence_band_meV_per_GPa": {"HSE06": 0, "DD-r²SCAN": 0, "r²SCAN": 0}, "growth_of_its_distance_from_the_conduction_band_meV_per_GPa": {"HSE06": -18, "DD-r²SCAN": -17, "r²SCAN": -17}}, {"transition": "(0/-1)", "above_the_valence_band_eV": {"HSE06": 0.59, "DD-r²SCAN": 0.59, "r²SCAN": 0.44}, "growth_of_its_distance_from_the_valence_band_meV_per_GPa": {"HSE06": -5, "DD-r²SCAN": -4, "r²SCAN": -4}, "growth_of_its_distance_from_the_conduction_band_meV_per_GPa": {"HSE06": -12, "DD-r²SCAN": -13, "r²SCAN": -14}}], "agreement_of_the_methods": "Each of the defect's volumes and slopes has 3 methods. Of the 23 that aren't close to zero, they agree on every sign, and their range is a median 6% of the largest size. They agree on the order of the charges' volumes.", "series_in_HSE06": {"hydrostatic_pressure": {"volume_change_%": [-1.5, 0.0, 1.5], "pressure_GPa": [1.52, 0.0, -1.42], "band_gap_eV": [1.109, 1.136, 1.162], "charge_+1": {"change_in_formation_energy_meV": [72, 0, -73], "the_same_at_the_conduction_band_meV": [45, 0, -47], "mean_distance_from_Al_to_its_3_nearest_Si_Å": [2.42, 2.431, 2.443], "mean_distance_from_Au_to_its_3_nearest_Si_Å": [2.423, 2.435, 2.446]}, "charge_0": {"change_in_formation_energy_meV": [73, 0, -73], "mean_distance_from_Al_to_its_3_nearest_Si_Å": [2.418, 2.428, 2.439], "mean_distance_from_Au_to_its_3_nearest_Si_Å": [2.406, 2.417, 2.429]}, "charge_-1": {"change_in_formation_energy_meV": [64, 0, -66], "mean_distance_from_Au_to_its_3_nearest_Si_Å": [2.376, 2.386, 2.396], "mean_distance_from_Al_to_its_3_nearest_Si_Å": [2.421, 2.432, 2.443]}, "(+1/0)_above_the_valence_band_eV": [0.163, 0.163, 0.162], "(0/-1)_above_the_valence_band_eV": [0.583, 0.592, 0.599]}, "biaxial_strain_on_(0 0 1)_unless_another_is_named": {"strain_%": [-2.0, -1.0, 0.0, 1.0, 2.0], "stress_GPa": [-3.92, -1.9, 0.0, 1.8, 3.49], "volume_change_per_unit_strain": 1.26, "band_gap_eV": [0.89, 1.015, 1.136, 0.965, 0.799], "rise_of_the_valence_top_beyond_its_mean_slope_meV": [97, 46, 0, 86, 169], "what_spin–orbit_coupling_would_add_to_that_rise_meV": [0, 0, 0, -14, -16], "charge_+1": {"plane": ["(0 0 1)", "(0 0 1)", null, "(0 1 0)", "(0 1 0)"], "change_in_formation_energy_meV": [79, 56, 0, -19, -56], "the_same_at_the_conduction_band_meV": [-167, -65, 0, -190, -393], "mean_distance_from_Al_to_its_3_nearest_Si_Å": [2.412, 2.421, 2.431, 2.44, 2.449], "mean_distance_from_Au_to_its_3_nearest_Si_Å": [2.413, 2.424, 2.435, 2.445, 2.454]}, "charge_0": {"change_in_formation_energy_meV": [71, 49, 0, -73, -167], "mean_distance_from_Al_to_its_3_nearest_Si_Å": [2.411, 2.42, 2.428, 2.438, 2.447], "mean_distance_from_Au_to_its_3_nearest_Si_Å": [2.399, 2.408, 2.417, 2.427, 2.437]}, "charge_-1": {"plane": ["(0 1 0)", "(0 1 0)", null, "(0 0 1)", "(0 0 1)"], "change_in_formation_energy_meV": [-148, -46, 0, -193, -401], "mean_distance_from_Au_to_its_3_nearest_Si_Å": [2.369, 2.377, 2.386, 2.395, 2.404], "mean_distance_from_Al_to_its_3_nearest_Si_Å": [2.413, 2.422, 2.432, 2.44, 2.449]}, "(+1/0)_above_the_valence_band_eV": [0.155, 0.156, 0.163, 0.11, 0.053], "(0/-1)_above_the_valence_band_eV": [0.373, 0.497, 0.592, 0.471, 0.357]}, "uniaxial_stress_along_[1 1 0]_unless_another_is_named": {"strain_%": [-1.0, 0.0, 1.0], "stress_GPa": [-1.76, 0.0, 1.7], "volume_change_per_unit_strain": 0.59, "band_gap_eV": [1.027, 1.136, 1.048], "rise_of_the_valence_top_beyond_its_mean_slope_meV": [74, 0, 40], "what_spin–orbit_coupling_would_add_to_that_rise_meV": [-13, 0, -5], "charge_+1": {"direction": ["[1 0 1]", null, "[1 0 -1]"], "change_in_formation_energy_meV": [58, 0, -63], "the_same_at_the_conduction_band_meV": [-51, 0, -151], "mean_distance_from_Al_to_its_3_nearest_Si_Å": [2.429, 2.431, 2.438], "mean_distance_from_Au_to_its_3_nearest_Si_Å": [2.432, 2.435, 2.441]}, "charge_0": {"direction": ["[1 -1 0]", null, "[1 1 0]"], "change_in_formation_energy_meV": [-16, 0, -67], "mean_distance_from_Al_to_its_3_nearest_Si_Å": [2.426, 2.428, 2.435], "mean_distance_from_Au_to_its_3_nearest_Si_Å": [2.414, 2.417, 2.423]}, "charge_-1": {"direction": ["[1 -1 0]", null, "[1 1 0]"], "change_in_formation_energy_meV": [-117, 0, -163], "mean_distance_from_Au_to_its_3_nearest_Si_Å": [2.383, 2.386, 2.391], "mean_distance_from_Al_to_its_3_nearest_Si_Å": [2.43, 2.432, 2.437]}, "(+1/0)_above_the_valence_band_eV": [0.089, 0.163, 0.159], "(0/-1)_above_the_valence_band_eV": [0.491, 0.592, 0.496]}}, "run_times": ["HSE06 relaxation and search for lower states of the perfect supercell, in the DFT code (256 atoms): 30 s on one H200.", "HSE06 relaxation and search for lower states, in the DFT code, 3 runs (256 atoms): 54 to 79 s each on one H100.", "HSE06 relaxations and searches for lower states under strain of the perfect supercell, in the DFT code, 3 runs (256 atoms): 59 to 105 s each on one H100.", "HSE06 relaxations and searches for lower states under strain of the perfect supercell, in the DFT code, 4 runs (256 atoms): 56 to 65 s each on one H200.", "HSE06 relaxations and searches for lower states under strain, in the DFT code, 3 runs (256 atoms): 279 to 301 s each on one H100.", "r²SCAN relaxation and search for lower states of the perfect supercell, in the DFT code (256 atoms): 158 s on 16 vCPUs (AMD EPYC).", "r²SCAN relaxation, in the DFT code, 2 runs (256 atoms): 435 to 722 s each on 8 vCPUs (Intel Xeon).", "HSE06 relaxation, in the DFT code, 2 runs (256 atoms): 16 to 33 s each on one H100.", "DD-r²SCAN relaxation and search for lower states of the perfect supercell, in the DFT code (256 atoms): 47 s on one H200.", "DD-r²SCAN relaxation and search for lower states, in the DFT code, 3 runs (256 atoms): 65 to 79 s each on one H100.", "r²SCAN relaxation and search for lower states, in the DFT code, 3 runs (256 atoms): 506 to 638 s each on 16 vCPUs (AMD EPYC 9755, Intel Xeon 6975P-C)."]}